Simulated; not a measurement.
{"title": "Diffusion of Ti through HfC, as an interstitial", "series": ["Guests in HfC, between the sites", "Ti in conducting carbides, between the sites"], "method": "Plane-wave PAW DFT in our DFT code, in a neutral periodic cell of the ideal crystal, of fixed size, at 0 K, with no zero-point energy or spin–orbit coupling. The learned potential PET-OMat-S 1.0 proposed starting structures, and gives none of the values. r²SCAN relaxed them with quicker settings: a 2×2×2 k-mesh, a smearing of 0.2 eV, coarser grids, larger cores for a host's late metals, and plane waves that fade out around 390 eV. r²SCAN's energies are single points at those structures, on a 5×5×5 mesh (interpolated from a coarser one) with that cutoff at 390 eV and a search for lower electronic and magnetic states, and are extrapolated from a smearing of 0.1 eV to none. PBEsol, RPBE and optB86b-vdW gave single points on the coarse mesh, with spin only where r²SCAN has moments and with those structures stretched to each one's own lattice, and take r²SCAN's correction for the mesh. ", "search": "The potential found 10 forms and tried 22 paths between them. r²SCAN then made 11 relaxations, screened the saddles that could matter by single points, and made 1 climbing-image elastic band, from bent starts. No saddle's vibrations were calculated. The search lets the guest push out a host atom that stays near, but adds no other defect to the ideal crystal. This is diffusion through the perfect lattice, while in a real film grain boundaries are often much faster.", "definitions": "The migration barrier is the highest saddle of the lowest path found on which the guest can travel without end, over the defect's lowest form. The highest saddle over the guest's own element is the solution energy plus the barrier. The guest comes from hexagonal close-packed Ti. The host's formation energy takes its carbon from diamond. A relaxation volume is by how much the defect would swell a free crystal, and directions are on the conventional cell's three axes.", "known_errors": "Interstitials' barriers in compounds haven't been checked against measurements. In tests, a final mesh 1.6 times as dense moved 9 barriers by 0.01 eV on average (0.4% of their size, and 0.03 eV at most), and 21 vacancies' formation energies by 0.03 eV on average (1.4% of their size, and 0.13 eV at most). Cells of twice the size moved 14 barriers by 0.09 eV on average (3.0% of their size, and 0.39 eV at most), and 12 vacancies' formation energies by 0.07 eV on average (2.3% of their size, and 0.29 eV at most). VASP in our DFT code's place moved 7 barriers by 0.01 eV on average (0.3% of their size, and 0.02 eV at most), and 4 vacancies' formation energies by 0.01 eV on average (0.3% of their size, and 0.02 eV at most). The search can miss a lower path or form. Of 53 routes that a test searched again, twice as hard and with other potentials, 4 ended with a saddle or a resting form over 0.1 eV lower, and 2 with one that much higher, by up to 23% of the barrier. ", "host": {"name": "HfC", "structure": "rock salt", "space_group": "Fm-3m (225)", "r²SCAN lattice constants, Å": [4.641, 4.641, 4.641], "r²SCAN bulk modulus, GPa": 245, "supercell": "128 sites, at least 13.13 Å from their images", "formation energy, eV per atom": {"r²SCAN": -1.14, "PBEsol": -1.0, "RPBE": -0.97, "optB86b-vdW": -1.05}, "r²SCAN mean Bader charges, e": {"Hf": 2.07, "C": -2.07}, "r²SCAN chemical potentials, in eV from the pure elements'": {"Hf-rich (where C vacancies cost nothing)": {"Hf": -0.84, "C": -1.44}, "C-rich": {"Hf": -2.28, "C": 0.0}}}, "values": {"migration barrier, eV": {"r²SCAN": 1.88, "PBEsol": 1.68, "RPBE": 1.73, "optB86b-vdW": 1.71}, "solution energy, eV": {"r²SCAN": 7.03, "PBEsol": 7.28, "RPBE": 7.04, "optB86b-vdW": 7.15}, "highest saddle over the guest's own element, eV": {"r²SCAN": 8.91, "PBEsol": 8.97, "RPBE": 8.77, "optB86b-vdW": 8.86}, "directions": "That barrier is for travel in all three dimensions.", "agreement": "r²SCAN, PBEsol, RPBE and optB86b-vdW put the migration barrier from 1.68 to 1.88 eV, a spread of 11% of r²SCAN's value."}, "rates": {"about": "Each is log₁₀ of a rate in s⁻¹, as ν exp(−E/kT) with that functional's energy. ν is 6.1 THz, the frequency in a sine-shaped well of the limiting hop's r²SCAN height, length and mass. That leaves out the entropy and the number of equivalent hops, which can add two or more decades, and an error of 0.1 eV is 0.75 decades at 400 °C.", "one interstitial's passages over the highest saddle": {"100 °C": {"r²SCAN": -12.7, "PBEsol": -10.0, "RPBE": -10.6, "optB86b-vdW": -10.4}, "400 °C": {"r²SCAN": -1.3, "PBEsol": 0.2, "RPBE": -0.2, "optB86b-vdW": -0.0}, "800 °C": {"r²SCAN": 3.9, "PBEsol": 4.9, "RPBE": 4.7, "optB86b-vdW": 4.7}}}, "the lowest form, in r²SCAN": {"form": "The guest lies off the sites, 2.0 Å from the nearest.", "guest's nearest atoms' distances, Å": {"C": [1.99, 1.99, 1.99, 1.99], "Hf": [2.4, 2.4, 2.4, 2.4]}, "guest's Bader charge, e": 1.24, "guest's Bader volume, Å³": 7.5, "guest's moment, μB": 0.0, "relaxation volume, Å³": 22.0, "atoms around the guest (x y z from it, Å)": "C 1.15 -1.15 1.15; C -1.15 1.15 1.15; C 1.15 1.15 -1.15; C -1.15 -1.15 -1.15; Hf -1.39 1.38 -1.39; Hf -1.39 -1.39 1.38; Hf 1.38 -1.39 -1.39; Hf 1.39 1.39 1.39"}, "the highest saddle, in r²SCAN": {"on a hop in which": "the guest moves 2.33 Å", "guest's nearest atoms' distances, Å": {"C": [1.93, 1.93], "Hf": [2.23, 2.23]}, "guest's Bader charge, e": 1.16, "guest's Bader volume, Å³": 8.5, "guest's moment, μB": 0.5, "relaxation volume, Å³": 22.8, "atoms around the guest (x y z from it, Å)": "C 1.37 1.35 0.00; C -1.35 -1.37 0.00; Hf -1.58 1.58 0.00; Hf 1.58 -1.58 0.00; C -1.14 1.14 -2.20; C -1.14 1.14 2.20; C 1.16 -1.16 -2.21; C 1.16 -1.16 2.21; Hf 1.21 1.20 -2.33; Hf -1.20 -1.21 2.33; Hf -1.20 -1.22 -2.33; Hf 1.21 1.20 2.33"}, "path": {"about": "Energies here are r²SCAN's with the quicker settings, over form A, which is the lowest with the final ones. These hops can be repeated without end, and each round advances the guest by 1.64 Å along [1 0 -1] on average.", "forms": {"A": {"energy, eV": 0.0, "form": "The guest lies off the sites, 2.0 Å from the nearest."}}, "hops": [{"from": "A", "to": "A", "in which": "the guest moves 2.33 Å", "top, eV": 2.03}]}, "run_times": ["r²SCAN relaxation of the perfect supercell, in our DFT code (128 atoms): 133 s on 16 vCPUs (AMD EPYC).", "r²SCAN single points at the full cutoff, on the fine mesh with a search for lower electronic states, and on the coarse mesh, in our DFT code (128 atoms): 695 s on 32 vCPUs (AMD EPYC).", "single points in PBEsol, RPBE, optB86b-vdW, in our DFT code (128 atoms): 339 s on 8 vCPUs (AMD EPYC).", "relaxations of a reference crystal or molecule in each functional, in our DFT code, 8 runs (2 to 8 atoms): 4 to 20 s each on 8 vCPUs (AMD EPYC).", "a search for forms and paths with the learned potential PET-OMat-S 1.0, which only proposes structures (129 atoms): 483 s on 8 vCPUs (Intel Xeon).", "a stretch of the search for the lowest path, which is many r²SCAN relaxations and elastic bands, in our DFT code (129 atoms): 90 s on one H100.", "r²SCAN single points at the full cutoff, on the fine mesh with a search for lower electronic states, and on the coarse mesh, in our DFT code, 2 runs (129 atoms): 44 to 60 s each on one H100.", "single points in PBEsol, RPBE, optB86b-vdW, in our DFT code (129 atoms): 44 s on one H100.", "single points in HSE06, in our DFT code (129 atoms): 105 s on one H100."]}